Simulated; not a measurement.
{"series": "Selective deposition: Mo(NtBu)₂(NMe₂)₂ [bis(tert-butylimido)bis(dimethylamido)molybdenum] on a layer of SiMe₃(NMe₂) [(dimethylamino)trimethylsilane] on each surface", "what_changes": "the surface", "about": "These values are gathered from the members' own records, and the series may have further members that aren't given here. A pair of members is compared in the methods that have both. The methods disagree on it if two put it in opposite orders, each by more than any stated margin, and it's otherwise too close to tell if one is within that margin. Signs are counted likewise. A percentage is null where the mean size is within the margin. Agreement between methods doesn't show that they're right.", "quantities": [{"quantity": "the whole precursor's adsorption energy on the full layer, in eV", "methods_and_checks": ["Plane-wave PAW DFT on slabs in the DFT code. Learned potentials proposed the structures, r²SCAN+rVV10 converged them, and any other method is a single point on those. Energies have no zero-point terms. Each member has the fastest of its searched reactions, by transition-state theory at 250 °C and 10 Pa, so the sort can change along the series. A product can fall back until its by-product leaves, or until a further step uses it up, which is assumed to take a second. An H atom that splits off an arriving molecule on a metal is assumed not to return. The layer is one packing in a small periodic cell, on an ideal slab, and a missing molecule repeats in every cell. A real layer has a range of gaps, and boundaries and dirt, and can spread aside to make room. A co-reactant can also change it, as by hydrolysing a silane's remaining ligands. So these numbers don't say whether a real film grows. No barrier in a layer has been checked against a measurement. Forty cases on layers were searched again, from another seed and with twice the effort. In r²SCAN+rVV10, 76 bound states moved by 0.06 eV on average (5% of the binding), and three were lower by 0.2 to 0.9 eV. 126 reactions' tops moved by 0.15 eV (13% of their mean distance from the gas's level): 12 were lower by 0.2 to 1.3 eV, and 14 higher by 0.2 to 1.0. So the fastest rate at 250 °C moved over a hundredfold on 17 of 75 faces. Both searches share their potentials and their rules for sites, and can miss the same path. These are calculated steps on ideal slabs, and no forecast of whether or where a film grows, even where the methods agree. A rule that we built on such steps called 22 of 50 published cases of selective deposition rightly (44%), where always saying “no selectivity” gets 25."], "members": [{"member": "amorphous Al₂O₃ with 7.2 OH per nm²", "r²SCAN+rVV10": -0.89, "rev-vdW-DF2": -0.81, "optB88-vdW": -1.29, "HSE06-D3(BJ)": -1.0, "ωB97M-V": -1.05}, {"member": "amorphous SiO₂ with 4.1 OH per nm²", "r²SCAN+rVV10": -0.67, "rev-vdW-DF2": -0.54, "optB88-vdW": -1.01, "HSE06-D3(BJ)": -0.73, "ωB97M-V": -0.83}, {"member": "bare W(110)", "r²SCAN+rVV10": -0.7, "rev-vdW-DF2": -0.6, "optB88-vdW": -0.96}], "agreement": {"margin": 0.1, "all methods": {"on_each_member's_sign": {"agree": 3, "disagree": 0}, "on_each_pair's_order": {"agree": 2, "disagree": 0, "too_close_to_tell": 1}}, "rev-vdW-DF2 against r²SCAN+rVV10": {"on_each_member's_sign": {"agree": 3, "disagree": 0}, "on_each_pair's_order": {"agree": 2, "disagree": 0, "too_close_to_tell": 1}, "mean_difference": 0.103, "mean_absolute_difference_as_percent_of_the_mean_size": 13.7, "mean_absolute_difference_in_changes_between_members_as_percent_of_their_mean_size": 22.7}, "optB88-vdW against r²SCAN+rVV10": {"on_each_member's_sign": {"agree": 3, "disagree": 0}, "on_each_pair's_order": {"agree": 2, "disagree": 0, "too_close_to_tell": 1}, "mean_difference": -0.333, "mean_absolute_difference_as_percent_of_the_mean_size": 44.2, "mean_absolute_difference_in_changes_between_members_as_percent_of_their_mean_size": 63.6}, "HSE06-D3(BJ) against r²SCAN+rVV10": {"on_each_member's_sign": {"agree": 2, "disagree": 0}, "on_each_pair's_order": {"agree": 1, "disagree": 0}, "mean_difference": -0.085, "mean_absolute_difference_as_percent_of_the_mean_size": 10.9, "mean_absolute_difference_in_changes_between_members_as_percent_of_their_mean_size": 22.7}, "ωB97M-V against r²SCAN+rVV10": {"on_each_member's_sign": {"agree": 2, "disagree": 0}, "on_each_pair's_order": {"agree": 1, "disagree": 0}, "mean_difference": -0.16, "mean_absolute_difference_as_percent_of_the_mean_size": 20.5, "mean_absolute_difference_in_changes_between_members_as_percent_of_their_mean_size": 0.0}}}, {"quantity": "the energy of the fastest reaction's top on the full layer, from the reactants, in eV", "methods_and_checks": ["Plane-wave PAW DFT on slabs in the DFT code. Learned potentials proposed the structures, r²SCAN+rVV10 converged them, and any other method is a single point on those. Energies have no zero-point terms. Each member has the fastest of its searched reactions, by transition-state theory at 250 °C and 10 Pa, so the sort can change along the series. A product can fall back until its by-product leaves, or until a further step uses it up, which is assumed to take a second. An H atom that splits off an arriving molecule on a metal is assumed not to return. The layer is one packing in a small periodic cell, on an ideal slab, and a missing molecule repeats in every cell. A real layer has a range of gaps, and boundaries and dirt, and can spread aside to make room. A co-reactant can also change it, as by hydrolysing a silane's remaining ligands. So these numbers don't say whether a real film grows. No barrier in a layer has been checked against a measurement. Forty cases on layers were searched again, from another seed and with twice the effort. In r²SCAN+rVV10, 76 bound states moved by 0.06 eV on average (5% of the binding), and three were lower by 0.2 to 0.9 eV. 126 reactions' tops moved by 0.15 eV (13% of their mean distance from the gas's level): 12 were lower by 0.2 to 1.3 eV, and 14 higher by 0.2 to 1.0. So the fastest rate at 250 °C moved over a hundredfold on 17 of 75 faces. Both searches share their potentials and their rules for sites, and can miss the same path. These are calculated steps on ideal slabs, and no forecast of whether or where a film grows, even where the methods agree. A rule that we built on such steps called 22 of 50 published cases of selective deposition rightly (44%), where always saying “no selectivity” gets 25."], "members": [{"member": "amorphous Al₂O₃ with 7.2 OH per nm²", "note": "O–[C₃H₉Si]* + Mo(NtBu)₂(NMe₂)₂ → O–Mo(NtBu)₂(NMe₂)* + [C₃H₉Si]NMe₂, where the inhibitor's group is in square brackets. Somewhere on its path other bonds changed too, or an inhibitor was pushed up.", "r²SCAN+rVV10": 1.33, "rev-vdW-DF2": 1.54, "optB88-vdW": 1.04, "HSE06-D3(BJ)": 1.42, "ωB97M-V": 1.06}, {"member": "amorphous SiO₂ with 4.1 OH per nm²", "note": "O–H* + Mo(NtBu)₂(NMe₂)₂ → O–Mo(NtBu)₂(NMe₂)* + HNMe₂.", "r²SCAN+rVV10": 1.43, "rev-vdW-DF2": 1.69, "optB88-vdW": 1.11, "HSE06-D3(BJ)": 1.57, "ωB97M-V": 1.17}, {"member": "bare W(110)", "note": "[C₅H₁₄NSi]* + Mo(NtBu)₂(NMe₂)₂ → NMe₂* + [C₅H₁₄NSi]Mo(NtBu)₂(NMe₂)*, where the inhibitor's group is in square brackets. ", "rev-vdW-DF2": 1.74, "optB88-vdW": 1.31}]}, {"quantity": "the whole precursor's adsorption energy on the layer with one molecule missing, in eV", "methods_and_checks": ["Plane-wave PAW DFT on slabs in the DFT code. Learned potentials proposed the structures, r²SCAN+rVV10 converged them, and any other method is a single point on those. Energies have no zero-point terms. Each member has the fastest of its searched reactions, by transition-state theory at 250 °C and 10 Pa, so the sort can change along the series. A product can fall back until its by-product leaves, or until a further step uses it up, which is assumed to take a second. An H atom that splits off an arriving molecule on a metal is assumed not to return. The layer is one packing in a small periodic cell, on an ideal slab, and a missing molecule repeats in every cell. A real layer has a range of gaps, and boundaries and dirt, and can spread aside to make room. A co-reactant can also change it, as by hydrolysing a silane's remaining ligands. So these numbers don't say whether a real film grows. No barrier in a layer has been checked against a measurement. Forty cases on layers were searched again, from another seed and with twice the effort. In r²SCAN+rVV10, 76 bound states moved by 0.06 eV on average (5% of the binding), and three were lower by 0.2 to 0.9 eV. 126 reactions' tops moved by 0.15 eV (13% of their mean distance from the gas's level): 12 were lower by 0.2 to 1.3 eV, and 14 higher by 0.2 to 1.0. So the fastest rate at 250 °C moved over a hundredfold on 17 of 75 faces. Both searches share their potentials and their rules for sites, and can miss the same path. These are calculated steps on ideal slabs, and no forecast of whether or where a film grows, even where the methods agree. A rule that we built on such steps called 22 of 50 published cases of selective deposition rightly (44%), where always saying “no selectivity” gets 25."], "members": [{"member": "amorphous Al₂O₃ with 7.2 OH per nm²", "r²SCAN+rVV10": -1.11, "rev-vdW-DF2": -0.99, "HSE06-D3(BJ)": -1.22, "ωB97M-V": -1.27}, {"member": "amorphous SiO₂ with 4.1 OH per nm²", "r²SCAN+rVV10": -0.75, "rev-vdW-DF2": -0.65, "optB88-vdW": -1.05, "HSE06-D3(BJ)": -0.84, "ωB97M-V": -0.86}, {"member": "bare Mo(110)", "r²SCAN+rVV10": -3.26, "rev-vdW-DF2": -2.8, "optB88-vdW": -3.02}, {"member": "bare W(110)", "r²SCAN+rVV10": -3.34, "rev-vdW-DF2": -2.78, "optB88-vdW": -3.05}]}, {"quantity": "the energy of the fastest reaction's top on the layer with one molecule missing, from the reactants, in eV", "methods_and_checks": ["Plane-wave PAW DFT on slabs in the DFT code. Learned potentials proposed the structures, r²SCAN+rVV10 converged them, and any other method is a single point on those. Energies have no zero-point terms. Each member has the fastest of its searched reactions, by transition-state theory at 250 °C and 10 Pa, so the sort can change along the series. A product can fall back until its by-product leaves, or until a further step uses it up, which is assumed to take a second. An H atom that splits off an arriving molecule on a metal is assumed not to return. The layer is one packing in a small periodic cell, on an ideal slab, and a missing molecule repeats in every cell. A real layer has a range of gaps, and boundaries and dirt, and can spread aside to make room. A co-reactant can also change it, as by hydrolysing a silane's remaining ligands. So these numbers don't say whether a real film grows. No barrier in a layer has been checked against a measurement. Forty cases on layers were searched again, from another seed and with twice the effort. In r²SCAN+rVV10, 76 bound states moved by 0.06 eV on average (5% of the binding), and three were lower by 0.2 to 0.9 eV. 126 reactions' tops moved by 0.15 eV (13% of their mean distance from the gas's level): 12 were lower by 0.2 to 1.3 eV, and 14 higher by 0.2 to 1.0. So the fastest rate at 250 °C moved over a hundredfold on 17 of 75 faces. Both searches share their potentials and their rules for sites, and can miss the same path. These are calculated steps on ideal slabs, and no forecast of whether or where a film grows, even where the methods agree. A rule that we built on such steps called 22 of 50 published cases of selective deposition rightly (44%), where always saying “no selectivity” gets 25."], "members": [{"member": "amorphous Al₂O₃ with 7.2 OH per nm²", "note": "O–H* + Mo(NtBu)₂(NMe₂)₂ → O–Mo(NtBu)₂(NMe₂)* + HNMe₂. Its top is a constrained structure, and no saddle. Somewhere on its path other bonds changed too, or an inhibitor was pushed up.", "r²SCAN+rVV10": -0.32, "rev-vdW-DF2": 0.04, "optB88-vdW": -0.55, "HSE06-D3(BJ)": -0.3, "ωB97M-V": -0.51}, {"member": "amorphous SiO₂ with 4.1 OH per nm²", "note": "O–H* + Mo(NtBu)₂(NMe₂)₂ → O–Mo(NtBu)₂(NMe₂)* + HNMe₂.", "r²SCAN+rVV10": -0.64, "rev-vdW-DF2": -0.46, "optB88-vdW": -0.96, "HSE06-D3(BJ)": -0.65, "ωB97M-V": -0.79}, {"member": "bare Mo(110)", "note": "Mo(NtBu)₂(NMe₂)₂ → Mo(NtBu)(NMe₂)₂* + NtBu*. Somewhere on its path inhibitors have moved across the face, with no barrier calculated for that.", "r²SCAN+rVV10": -2.8, "rev-vdW-DF2": -2.23, "optB88-vdW": -2.48}, {"member": "bare W(110)", "note": "Mo(NtBu)₂(NMe₂)₂ → Mo(NtBu)₂(NMe₂)* + NMe₂*. Somewhere on its path inhibitors have moved across the face, with no barrier calculated for that.", "r²SCAN+rVV10": -3.09, "rev-vdW-DF2": -2.46, "optB88-vdW": -2.72}], "agreement": {"margin": 0.1, "all methods": {"on_each_member's_sign": {"agree": 3, "disagree": 0, "too_close_to_tell": 1}, "on_each_pair's_order": {"agree": 6, "disagree": 0}}, "rev-vdW-DF2 against r²SCAN+rVV10": {"on_each_member's_sign": {"agree": 3, "disagree": 0, "too_close_to_tell": 1}, "on_each_pair's_order": {"agree": 6, "disagree": 0}, "mean_difference": 0.435, "mean_absolute_difference_as_percent_of_the_mean_size": 25.4, "mean_absolute_difference_in_changes_between_members_as_percent_of_their_mean_size": 14.9}, "optB88-vdW against r²SCAN+rVV10": {"on_each_member's_sign": {"agree": 4, "disagree": 0}, "on_each_pair's_order": {"agree": 6, "disagree": 0}, "mean_difference": 0.035, "mean_absolute_difference_as_percent_of_the_mean_size": 18.1, "mean_absolute_difference_in_changes_between_members_as_percent_of_their_mean_size": 25.0}, "HSE06-D3(BJ) against r²SCAN+rVV10": {"on_each_member's_sign": {"agree": 2, "disagree": 0}, "on_each_pair's_order": {"agree": 1, "disagree": 0}, "mean_difference": 0.005, "mean_absolute_difference_as_percent_of_the_mean_size": 3.1, "mean_absolute_difference_in_changes_between_members_as_percent_of_their_mean_size": 9.4}, "ωB97M-V against r²SCAN+rVV10": {"on_each_member's_sign": {"agree": 2, "disagree": 0}, "on_each_pair's_order": {"agree": 1, "disagree": 0}, "mean_difference": -0.17, "mean_absolute_difference_as_percent_of_the_mean_size": 35.4, "mean_absolute_difference_in_changes_between_members_as_percent_of_their_mean_size": 12.5}}}]}